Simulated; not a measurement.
{"formula": "FrAuCl4", "space_group": "C2/c", "property": "effective masses", "method": {"name": "r²SCAN+rVV10 without spin–orbit coupling or phonons, as the bare bands' conductivity masses, averaged over each edge's carriers at 300 K", "program": "The DFT code and BoltzTraP2 26.3.1"}, "notes": ["A carrier's mass is the harmonic mean over directions.", "The distance to the next band is the least at one k-point, among the states within 0.1 eV of the edge.", "Spin–orbit coupling on its heavy atoms can change the masses markedly.", "Coordinates of k are in the reciprocal axes of the conventional cell.", "The remaining notes are on the crystal's structure and ground state.", "Nearly all the compounds of Fr from which the hull is built are copies of like elements' compounds, so a missing competing phase is likelier than usual.", "In our tests on compounds of Rh, Ir, Pd, Pt or Au with oxygen or a halogen, the gap in r²SCAN+rVV10 was typically 30 to 50% narrower than HSE06's, which may itself be too wide."], "caution": "Some of these results are doubtful; see the notes after them.", "values": {"electron_mass_mₑ": 2.4, "electron_masses_by_direction_mₑ": {"along a": 1.0, "along b": 3.9, "normal to the ab plane": 27}, "electron_density_of_states_mass_mₑ": 5.9, "effective_density_of_conduction_states_at_300_K_per_cm3": 3.6e+20, "conduction_bottom_at": "zone-boundary point k = (0.5, 0.5, 0)", "distance_to_the_next_conduction_band_eV": 0.13, "hole_mass_mₑ": 3.0, "hole_masses_by_direction_mₑ": {"at 10° from the normal to the bc plane": 1.3, "along b": 8.5, "at 10° from c": 8.6}, "hole_density_of_states_mass_mₑ": 5.1, "effective_density_of_valence_states_at_300_K_per_cm3": 2.9e+20, "valence_top_at": "zone-boundary point k = (1, 0, 0)", "distance_to_the_next_valence_band_eV": 0.0}, "structure": {"cell": {"a": 13.452, "b": 6.272, "c": 9.427, "beta": 110.29}, "sites": [["Fr", "4e", 0, 0.1601, 0.25], ["Au", "4c", 0.25, 0.25, 0], ["Cl", "8f", 0.0764, 0.3452, 0.9461], ["Cl", "8f", 0.2237, 0.0441, 0.6301]], "relaxed_in": "r²SCAN+rVV10", "starting_structure": "a guess, made by putting other elements into another crystal's structure, with its cell estimated from like compounds, by learned potentials and a fit to DFT's volumes"}, "ground_state": {"method": "r²SCAN+rVV10", "program": "dft", "energy_above_hull_meV_per_atom": 0, "magnetic_order": "none"}, "notes_on_the_results": {"notes": ["The remaining notes are on the crystal's structure and ground state.", "The crystal's relaxation moved far from the starting structure."], "on_the_method": {"known_error": "We have no test on bands as narrow as its holes', whose masses depend strongly on the functional, and whose real carriers often hop as small polarons."}}, "run_times": {"this_property": ["r²SCAN+rVV10 single point with band energies, 6 runs (12 atoms, 30 k-points): from 17 s (bands at 50 k-points) to 64 s (bands at 320 k-points) on 16 vCPUs, summing to 3.5 min.", "BoltzTraP2, band interpolation and Boltzmann transport (12 atoms, 8 bands, 655 irreducible k-points): 34 s on 4 vCPUs (AMD EPYC).", "Together these used 58 vCPU-minutes."]}}